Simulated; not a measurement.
{"title": "Ordered monolayers of R–NH₂ (R = phenyl) on bare θ-TaN(0001), ending in Ta", "method": "Plane-wave PAW DFT in VASP 6.6.1, at 0 K with no vibrations. rev-vdW-DF2 relaxed the structures, and r²SCAN+rVV10, optB88-vdW and BEEF-vdW are single points on those. The three vdW-DFs use VASP's recommended PAW datasets at 500 eV, and r²SCAN+rVV10 harder ones at 600 eV. The single points have real-space projectors, a dipole correction and on a metal a finer mesh of k-points than the relaxations. Smearing is Gaussian, of 0.15 eV on a metal and otherwise 0.03, and energies are extrapolated to none. At each density, rigid molecules with extended chains were packed from random starts, the learned potential PET-MAD-S with D3 relaxed and varied the best of those, and DFT relaxed the lowest few. The free molecule is the lowest of up to four conformers, with its chain extended. Further searches started with a ring lying flat on the face, and at each density also with an upright molecule beside it. That one was free to leave the face.", "known_errors": "This kind of calculation missed our marks against measured monolayers, each of which was compared at its measured density, or else at the one with the lowest energy per molecule. For 33 layers the change of work function was off by 0.5 to 0.6 eV (69 to 87%, by the functional), mostly too negative, which is about as poor as guessing one value. Only 8 of those were measured from a clean face, and there rev-vdW-DF2 was off by 0.4 eV (56%). The tilts of 22 were off by 23° (109%), mostly too large. The thicknesses of 13 were off by 18%, and the densities of 18 by 19%, both mostly too small. The energies are unchecked. A second, harder search of 55 random layers found a packing over 0.1 eV lower for 3 of them, by up to 0.3 eV (16%). It moved their changes of work function, which depend strongly on the packing, by about 0.14 eV (12%) on average, and by up to 1.6 eV. Finer k-points moved 16 layers' energies by at most 0.02 eV (0.3% on average). The layer is a perfect crystal with at most three molecules in its cell, on a flat face. So small a cell can space the heads unevenly, which overstates a layer's crowding. A real layer has disordered chains, domains and pinholes, and may rebuild the face, as thiolates do on Cu, Ag and Au by binding adatoms. The search started from the stated form of the head, with acidic protons free to move, so another form may be lower. No barrier to forming the layer, or to its falling apart, was calculated. The energies leave out the entropy that a gas loses on binding, and any solvent, so they don't by themselves say which density forms. ", "face": {"name": "bare θ-TaN(0001), ending in Ta", "made": "The slab was cut from the bulk crystal, with 7 atomic layers, and Ta outermost on both sides. The lowest 3 are held at the bulk's places. It keeps the lattice constants of r²SCAN+rVV10, and was relaxed again in each layer's own cell.", "caveat": "θ-TaN has the structure of WC, and isn't the usual hexagonal phase, ε. Barrier films are mostly cubic or amorphous.", "known_error": "The values are for the face as it was prepared, unless a doubt says otherwise."}, "molecule": {"formula": "C₆H₇N", "smiles": "Nc1ccccc1", "R": "phenyl"}, "equation": "R–NH₂ → RNH₂*", "notation": "* marks what is on the face, and a negative energy is downhill from the clean face and the gas. A tilt is from the face's normal, and the thickness runs from the clean face's highest atom to each molecule's highest, both other than H, and is averaged over the cell's molecules. The change of work function is that of the vacuum level over the face, against that under the slab.", "layers": [{"molecules_per_nm²": 4.48, "area_per_molecule_Å²": 22.3, "molecules_in_the_cell": 2, "k_points": "6×7", "energy_per_area_in_rev-vdW-DF2_eV_per_nm²": -10.1, "work_function_of_the_clean_slab_eV": {"rev-vdW-DF2": 5.28, "r²SCAN+rVV10": 5.24, "optB88-vdW": 5.26, "BEEF-vdW": 5.25}, "tilt_of_each_tail_degrees": [86, 19], "thickness_Å": 4.4, "each_molecule's_bonds_to_the_face_Å": ["N–Ta 2.47"], "packings_relaxed_with_the_potential": 80, "DFT's_other_packings_above_it_eV_per_molecule": [0.0, 0.73], "doubts": ["Some of these results are doubtful; see the notes after them."], "notes_on_the_results": {"doubts": ["A ring has leant over, and binds the metal through its own carbons, so its values are unlike an upright layer's, which in BEEF-vdW is often the lower."]}}, {"molecules_per_nm²": 3.84, "area_per_molecule_Å²": 26.0, "molecules_in_the_cell": 2, "k_points": "6×6", "energy_per_area_in_rev-vdW-DF2_eV_per_nm²": -9.0, "work_function_of_the_clean_slab_eV": {"rev-vdW-DF2": 5.28, "r²SCAN+rVV10": 5.24, "optB88-vdW": 5.26, "BEEF-vdW": 5.25}, "tilt_of_each_tail_degrees": [87, 26], "thickness_Å": 4.3, "each_molecule's_bonds_to_the_face_Å": ["N–Ta 2.50"], "packings_relaxed_with_the_potential": 80, "DFT's_other_packings_above_it_eV_per_molecule": [0.07], "doubts": ["Some of these results are doubtful; see the notes after them."], "notes_on_the_results": {"doubts": ["A ring has leant over, and binds the metal through its own carbons, so its values are unlike an upright layer's, which in BEEF-vdW is often the lower."]}}, {"molecules_per_nm²": 3.36, "area_per_molecule_Å²": 29.7, "molecules_in_the_cell": 1, "k_points": "8×8", "energy_per_area_in_rev-vdW-DF2_eV_per_nm²": -10.1, "work_function_of_the_clean_slab_eV": {"rev-vdW-DF2": 5.28, "r²SCAN+rVV10": 5.25, "optB88-vdW": 5.26, "BEEF-vdW": 5.25}, "tilt_of_each_tail_degrees": [105], "thickness_Å": 3.8, "packings_relaxed_with_the_potential": 56, "doubts": ["Some of these results are doubtful; see the notes after them."], "notes_on_the_results": {"doubts": ["A ring has leant over, and binds the metal through its own carbons, so its values are unlike an upright layer's, which in BEEF-vdW is often the lower."]}}], "between_the_densities": {"molecules_per_nm²_with_the_lowest_energy_per_molecule": {"rev-vdW-DF2": 3.36, "r²SCAN+rVV10": 3.36, "optB88-vdW": 3.36, "BEEF-vdW": 3.36}, "one_density_is_within_0.05_eV_of_the_lowest_in_every_method": true, "note": "An added molecule's energy is a small difference between two layers, which magnifies their errors several times."}, "structure_of_one_layer": {"molecules_per_nm²": 3.36, "cell_Å": [[5.075, 2.93, 0.0], [-5.075, 2.93, 0.0], [0.0, 0.0, 36.0]], "atoms_Å": ["Ta 0.00 2.93 1.00 held", "N 0.85 4.39 2.44 held", "Ta 0.00 2.93 3.88 held", "N 0.84 4.40 5.33", "Ta 0.00 2.93 6.79", "N 0.83 4.40 8.24", "Ta -0.01 2.90 9.74", "Ta 2.54 1.47 1.00 held", "N 3.38 2.93 2.44 held", "Ta 2.54 1.47 3.88 held", "N 3.39 2.93 5.33", "Ta 2.53 1.46 6.78", "N 3.38 2.91 8.21", "Ta 2.54 1.47 9.67", "Ta -2.54 1.47 1.00 held", "N -1.69 2.93 2.44 held", "Ta -2.54 1.47 3.88 held", "N -1.69 2.93 5.33", "Ta -2.54 1.46 6.77", "N -1.69 2.95 8.21", "Ta -2.53 1.47 9.62", "Ta 0.00 0.00 1.00 held", "N 0.85 1.47 2.44 held", "Ta 0.00 0.00 3.88 held", "N 0.84 1.47 5.33", "Ta 0.00 -0.00 6.79", "N 0.86 1.47 8.23", "Ta -0.01 0.03 9.74", "N 1.12 1.47 13.44", "C 0.17 1.47 12.45", "C -0.33 0.21 11.99", "C -1.74 0.23 11.43", "C -2.56 1.46 11.72", "C -1.75 2.70 11.43", "C -0.33 2.72 11.99", "H 1.58 2.33 13.70", "H 1.58 0.60 13.70", "H -0.08 -0.63 12.64", "H -2.33 -0.64 11.81", "H -3.27 1.46 12.55", "H -2.33 3.57 11.81", "H -0.09 3.56 12.64"]}, "run_times": ["rev-vdW-DF2 relaxation of a molecule in VASP, with the learned potential PET-MAD-S choosing the steps (14 atoms): 173 s on 32 vCPUs (AMD EPYC).", "single points of a molecule in VASP, in rev-vdW-DF2, optB88-vdW, BEEF-vdW (14 atoms): 214 s on 32 vCPUs (AMD EPYC).", "single points of a molecule in VASP, in r²SCAN+rVV10 (14 atoms): 139 s on 32 vCPUs (AMD EPYC).", "search over packings with the learned potential PET-MAD-S and D3, 7 runs (70 to 84 atoms): 277 to 738 s each on 32 vCPUs (AMD EPYC, Intel Xeon).", "rev-vdW-DF2 relaxation in VASP, with the learned potential PET-MAD-S choosing the steps, 7 runs (70 to 77 atoms): 1,134 to 2,643 s each on 32 vCPUs (AMD EPYC, Intel Xeon).", "rev-vdW-DF2 relaxation in VASP, with the learned potential PET-MAD-S choosing the steps, 11 runs (28 to 49 atoms): 1,106 to 2,839 s each on 16 vCPUs (AMD EPYC, Intel Xeon).", "single points in VASP, in rev-vdW-DF2, optB88-vdW, BEEF-vdW, 2 runs (70 to 77 atoms): 2,475 to 4,184 s each on 32 vCPUs (AMD EPYC, Intel Xeon).", "single points in VASP, in r²SCAN+rVV10, 6 runs (28 to 77 atoms): 1,762 to 7,629 s each on 32 vCPUs (AMD EPYC, Intel Xeon).", "single points in VASP, in rev-vdW-DF2, with spin, 2 runs (70 to 77 atoms): 505 to 1,562 s each on 32 vCPUs (AMD EPYC, Intel Xeon).", "single points in VASP, in rev-vdW-DF2, optB88-vdW, BEEF-vdW, 4 runs (28 to 49 atoms): 2,174 to 8,924 s each on 16 vCPUs (AMD EPYC).", "search over packings with the learned potential PET-MAD-S and D3, 2 runs (42 atoms): 160 to 222 s each on 16 vCPUs (AMD EPYC).", "single points in VASP, in rev-vdW-DF2, with spin (42 atoms): 1,320 s on 16 vCPUs (AMD EPYC)."]}